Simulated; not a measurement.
{"formula": "Nb2V3Ru", "space_group": "R-3m", "property": "plasma frequency and Fermi velocity", "method": {"name": "r²SCAN", "program": "The DFT code and BoltzTraP2 26.3.1", "known_error": "In our tests on 28 metals, its plasma frequencies missed the measured ones by 13% in the median and were mostly too high, most of all in the magnets Fe and FeSn, at 1.7 and 2.6 times the measured."}, "notes": ["BoltzTraP2 interpolated the bands from 231 irreducible k-points. The sums over the Fermi surface are at 300 K, without spin–orbit coupling. The plasma frequency is Drude's, unscreened. All electrons are taken to have one mean free path λ, which isn't calculated. Correlations that make electrons heavier are left out."], "values": {"plasma_frequency_eV": 3.87, "rms_fermi_velocity_1e5_m_per_s": 3.42, "resistivity_times_mean_free_path_1e-16_ohm_m2": 12.1, "lowest_plasma_frequency_eV": 3.65, "highest_plasma_frequency_eV": 4.28, "resistivity_times_mean_free_path_along_best_axis_1e-16_ohm_m2": 10.2, "resistivity_times_mean_free_path_along_worst_axis_1e-16_ohm_m2": 13.4}, "structure": {"cell": {"a": 5.077, "c": 12.23}, "sites": [["Nb", "6c", 0, 0, 0.3742], ["V", "9d", 0.5, 0, 0.5], ["Ru", "3a", 0, 0, 0]], "relaxed_in": "r²SCAN", "starting_structure": "a guess, made by putting other elements into another crystal's structure, and relaxing or resizing it with learned potentials"}, "ground_state": {"method": "r²SCAN", "program": "dft", "energy_above_hull_meV_per_atom": 0, "magnetic_order": "none"}, "notes_on_the_results": {"notes": ["The plasma frequency is 3.65 eV in the ab plane and 4.28 along c, with a root mean square of 3.87. On their own k-mesh, these sums have 0.74 states per eV and atom at the Fermi level.", "The resistivity times λ is 13.4 × 10⁻¹⁶ Ω m² in the ab plane and 10.2 along c, with a harmonic mean of 12.1."]}, "run_times": {"this_property": ["r²SCAN single point with band energies, 3 runs (6 atoms, 8×8×8 k-mesh): from 11 s (bands at 85 k-points) to 20 s (bands at 320 k-points) on 4 vCPUs (AMD EPYC), summing to 49 s.", "BoltzTraP2, band interpolation and Boltzmann transport, 2 runs (6 atoms, 5 bands): 4 s (85 irreducible k-points) and 4 s (231 irreducible k-points) on 4 vCPUs (Intel Xeon).", "Together these used 3.8 vCPU-minutes."]}}